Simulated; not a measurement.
{"series": "Ru clusters on Si(100)-(2×1), with one F on each dimer atom", "what_changes": "the number of atoms", "about": "These values are gathered from the members' own records, and the series may have further members that aren't given here. A pair of members is compared in the methods that have both. The methods disagree on it if two put it in opposite orders, each by more than any stated margin, and it's otherwise too close to tell if one is within that margin. Signs are counted likewise. A percentage is null where the mean size is within the margin. Agreement between methods doesn't show that they're right.", "quantities": [{"quantity": "energy per atom over the bulk metal, in eV", "methods_and_checks": ["Slab DFT in our DFT code, on the lowest flat and heaped clusters that a search with learned potentials and DFT found. Each semilocal method relaxed those, and any hybrid's or VASP's values are single points. A positive binding is a gain. One that breaks or much stretches a bond of the slab counts as reacted, and is used only where no other was found, or where most clusters react. A cluster is heaped if an atom sits on top of others, or stands over 1.2 Å above one and clearly further from the slab, so an upright one counts. Any other is called flat, and can be tilted, puckered or even three-dimensional. Either may be a saddle. This method missed our own marks against measurements. In r²SCAN+rVV10, dimers' binding on metals had a median error of 47% (0.09 eV; always guessing the measured median gives 34%), too strong in 6 of 14, with the right sign in 10 of 11 changes over 0.1 eV. Lone atoms' binding, nearly all on metals, had a median error of 26% (0.53 eV; always guessing the measured median gives 15%), too strong in 21 of 26, with the right sign in 48 of 62 changes over 0.1 eV. Whether the flat cluster of six is the lower gave the observed wetting in 50 of 59 pairs, and wrongly said 'wets' in 9 and 'does not wet' in 0, while guessing that metals alone are wetted gets 50. No nitride, silica or passivated face was among these. The search can miss a form's lowest cluster, and the slab, its mesh or a sheet's cell can be too small. A search of twice the effort from another seed, on 25 random pairs whose surface mostly stays intact, ended over 0.1 eV lower for 8 of 129 structures and as much higher for 1 (by at most 1.2 eV, or 11% of that one's binding against free atoms). It found 6 forms that the first hadn't, and missed 3. With a denser mesh (and a metal one layer thicker) or a wider sheet, the binding per atom of 12 clusters of four against free atoms moved by at most 0.09 eV (2%). Heaped less flat moved by at most 0.11 eV (10% of its mean size), but for one case whose new search missed the lowest heap, by 2.0 eV."], "members": [{"member": "2 atoms", "note": "The cluster that the energies use lies wholly beneath the slab's top layer, so they say nothing of how the metal binds to this surface or wets it. The surface reacts, and a lower structure may well have been missed.", "r²SCAN+rVV10": 1.11, "PBEsol": 0.92, "rev-vdW-DF2": 1.21}, {"member": "3 atoms", "note": "The cluster that the energies use lies wholly beneath the slab's top layer, so they say nothing of how the metal binds to this surface or wets it. The surface reacts, and a lower structure may well have been missed.", "r²SCAN+rVV10": 0.73, "PBEsol": 0.59, "rev-vdW-DF2": 0.81}], "agreement": {"margin": 0.04, "all methods": {"on_each_member's_sign": {"agree": 2, "disagree": 0}, "on_each_pair's_order": {"agree": 1, "disagree": 0}}, "PBEsol against r²SCAN+rVV10": {"on_each_member's_sign": {"agree": 2, "disagree": 0}, "on_each_pair's_order": {"agree": 1, "disagree": 0}, "mean_difference": -0.165, "mean_absolute_difference_as_percent_of_the_mean_size": 17.9, "mean_absolute_difference_in_changes_between_members_as_percent_of_their_mean_size": 13.2}, "rev-vdW-DF2 against r²SCAN+rVV10": {"on_each_member's_sign": {"agree": 2, "disagree": 0}, "on_each_pair's_order": {"agree": 1, "disagree": 0}, "mean_difference": 0.09, "mean_absolute_difference_as_percent_of_the_mean_size": 9.8, "mean_absolute_difference_in_changes_between_members_as_percent_of_their_mean_size": 5.3}}}]}